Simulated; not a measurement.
{"reaction": "Si(CH3)3(NHSi(CH3)3) + cyclo[OSiH2OSiH2OSiH2] → Si(CH3)3(NHSiH2OSiH2OSiH2OSi(CH3)3)", "site": "cyclo[OSiH2OSiH2OSiH2] stands for a siloxane ring of three Si. The surface is silica.", "what": "Exchange, which opens the ring. It breaks Si–N and Si–O, and makes Si–O and Si–N.", "about": "In area-selective deposition, unwanted growth often starts at a few sites or flaws of the surface that should stay bare. This is one first reaction at such a site, of a precursor, a fragment of one, an inhibitor, a co-reactant or a by-product. The second reactant is a small molecule that stands for one site of a surface, and its other groups only cap the bonds that would go on into the solid. It's free in the gas, so it lacks the solid's stiffness, crowding and neighbouring sites, and a cap that bends round and binds can set a value or a trend. Each molecule is taken as a monomer, though some dimerise, as many of Al's do. The entropies and rates are those of two free molecules, so they don't give a chance of sticking to a surface. The reaction was listed by rule, so the same pair may react faster in another way, and its molecules may never have been made. A complex may be held by a cap, and needn't be the lowest. Formulas show which atoms were joined at the start, and no multiple bonds.", "method": {"program": "PySCF 2.15.1, in Gaussian basis sets with density fitting. Elements beyond Kr have scalar-relativistic core potentials, and lighter ones no relativity.", "search": "The learned potential OrbMol-v2 searched each molecule's shapes, conformers and spins. It sought the path from random guesses with the bonds half made, and by drawing the free molecules together, and followed each saddle down on both sides. Isomers of one complex are taken to interconvert freely.", "structures": "The lowest few forms of each molecule and the lowest path's saddles were relaxed in ωB97X-D3(BJ), in def2-TZVP with def2-SVP on C and H. So were that path's intermediates, and the reactants' complex and the deepest one where the potential binds them by over 34 kJ/mol, in one whole spin. That functional also gave the harmonic vibrations (by finite differences), the dipoles, the Mayer bond orders and the Hirshfeld charges, whose free atoms are spherical, spin-restricted Hartree–Fock ones.", "energies": "Single points on those structures in def2-TZVPD, with no counterpoise correction. ωB97M-V is the main method, and each molecule has the spin that is lowest in it. Open shells are unrestricted, and so is a singlet saddle, pair's complex or molecule with a partly filled d shell, where ωB97X-D3(BJ) finds that lower. Those states were tested for stability only in that functional, from which the others start. The d⁰ molecules of Cr, Ru and Os were tested too, unless a doubt says otherwise, but are taken as open shells only where all four functionals prefer that by 8 kJ/mol or more, since exact exchange favours it. Other singlet molecules are restricted and untested. r²SCAN has no exact exchange, and usually puts barriers too low. Spin–orbit coupling is left out, but for the levels of free O, OH and halogen atoms, which are from separate first-order PBE0 runs in our DFT code.", "thermal_terms": "Ideal gases at 1 bar, of rigid rotors with unscaled harmonic vibrations, each in one conformer. The entropy of modes under about 100 cm⁻¹ is damped by Grimme's formula. All the methods share these terms.", "rates": "Transition-state theory from the free reactants over each saddle, with Eckart's tunnelling. That is in series with their meeting, as hard spheres 5 Å across, and with the products' parting, by detailed balance with such a meeting (or for a single product, with its falling apart at kT/h). They're forward rates, in the limit of high pressure, with any complex in a steady state. An error of 10 kJ/mol changes one eightfold at 300 °C. The shared entropies' error can be tenfold too, and isn't in the spread."}, "known_errors": ["Against measurements on small molecules, ωB97M-V missed three of our five marks. Its reaction enthalpies are off by 7 kJ/mol on average (8%) in 27 cases with no transition metal, which passed, and by 20 (24%) in 14 with one, which missed. Its 16 rates of abstraction are off threefold on average, which passed. Its 12 other rates are off twentyfold, and their changes between like cases by 106%, which missed. The worst are its only two of transition metals: Ti(NMe2)4 with NH3 is ten million times too slow, for no known reason, and Fe(CO)4 with H2, which changes spin, 20,000 times too fast. Its 20 activation energies are off by 7 kJ/mol (42%), which missed. In that order CCSD(T), which lacks that Ti case, is off by 6%, 16%, elevenfold, eightfold and 21%. Four more cases have no calculated rate. Nearly all the rates are of silanes and germanes, and none is of Mo, W, Ru, Rh or Ir, nor of an exchange between centres, a silylation, an addition to an oxo or a transfer of O.", "In 47 random cases with a rate, most of them small, a separate search from other random starts gave one over ten times higher in 1 (2%), by 300,000 times, and over ten times lower in 2.", "DFT refines only the potential's lowest saddle for a stage, unless that fails. ", "No site's model was checked against a measurement on a surface. So a small difference between two sites may be chance."], "molecules": {"Si(CH3)3(NHSi(CH3)3)": {"spin": "singlet", "reacting_bonds": ["Si–N 1.73 Å, order 1.08"], "charges_e": ["Si +0.42"], "dipole_D": 0.46, "symmetry_number": 2}, "cyclo[OSiH2OSiH2OSiH2]": {"spin": "singlet", "reacting_bonds": ["Si–O 1.64 Å, order 1.11"], "charges_e": ["Si +0.51"], "dipole_D": 0.0, "symmetry_number": 6}, "Si(CH3)3(NHSiH2OSiH2OSiH2OSi(CH3)3)": {"spin": "singlet", "reacting_bonds": ["Si–O 1.67 Å, order 1.00", "Si–N 1.70 Å, order 1.15"], "charges_e": ["Si +0.46", "Si +0.44"], "dipole_D": 1.65, "symmetry_number": 1}}, "the_parted_bond_in_the_product": "Si–N 4.02 Å, order 0.00", "reaction_enthalpy_at_298_K_kJ_mol": {"ωB97M-V": -55.6, "PW6B95-D3(BJ)": -56.1, "PBE0-D3(BJ)": -60.6, "r²SCAN-D4": -56.9, "range": "5.0 kJ/mol, 9% of their mean size", "signs": "agree"}, "of_which_zero_point_kJ_mol": 4.2, "reaction_entropy_at_298_K_J_mol_K": -158.3, "ωB97M-V_reaction_free_energy_at_1_bar_kJ_mol": {"100 °C": 4.8, "200 °C": 22.5, "300 °C": 40.2, "400 °C": 58.0}, "paths": [{"whole_spin": "singlet", "tries": 176, "path": "The lowest found. A lower one may exist.", "stages": [{"saddle_between": "the reactants' complex and the product, by descents on the potential, whose saddle is like this one", "imaginary_mode_cm-1": "81i", "enthalpy_over_the_free_reactants_at_298_K_kJ_mol": {"ωB97M-V": 99.6, "PW6B95-D3(BJ)": 92.2, "PBE0-D3(BJ)": 98.3, "r²SCAN-D4": 105.0, "range": "12.8 kJ/mol, 13% of their mean size", "signs": "agree"}, "of_which_zero_point_kJ_mol": 13.8, "entropy_at_298_K_J_mol_K": -227.7, "parting": ["Si–N 2.00 Å, order 0.63", "Si–O 2.35 Å, order 0.23"], "forming": ["Si–O 1.85 Å, order 0.64", "Si–N 1.80 Å, order 0.86"], "charge_on_the_first_reactants_atoms_e": 0.17, "structure_Å": "C 0.00 0.00 0.00; H -0.12 -1.09 -0.13; H -0.95 0.39 0.39; H 0.75 0.14 0.79; Si 0.62 0.85 -1.63; C 0.83 2.59 -0.95; H 1.44 2.53 -0.03; H -0.13 3.05 -0.65; H 1.33 3.28 -1.65; C 2.21 -0.16 -1.73; H 2.96 0.19 -2.45; H 2.68 -0.18 -0.73; H 1.98 -1.21 -1.98; N -1.13 0.30 -2.42; H -1.52 -0.46 -1.85; Si -2.42 1.58 -2.45; C -1.81 3.13 -3.29; H -0.96 3.58 -2.76; H -2.64 3.85 -3.30; H -1.50 2.93 -4.32; C -3.86 0.87 -3.40; H -3.62 0.70 -4.46; H -4.20 -0.08 -2.97; H -4.70 1.58 -3.35; C -2.96 1.90 -0.70; H -3.81 2.60 -0.72; H -2.17 2.35 -0.08; H -3.30 0.98 -0.21; O 2.46 0.46 -5.17; Si 1.90 1.80 -4.40; H 1.37 2.73 -5.43; H 3.03 2.44 -3.68; O 0.70 1.37 -3.40; Si -0.80 -0.31 -4.08; H -1.06 0.71 -5.12; H -1.89 -1.32 -4.21; O 0.54 -1.21 -4.29; Si 1.97 -1.10 -5.10; H 1.78 -1.60 -6.48; H 2.96 -1.92 -4.38"}]}], "rates": {"°C": [100, 200, 300, 400], "log10_rate_constant_cm3_per_molecule_and_s": {"ωB97M-V": [-32.2, -29.0, -26.9, -25.4], "PW6B95-D3(BJ)": [-31.2, -28.2, -26.2, -24.8], "PBE0-D3(BJ)": [-32.0, -28.9, -26.8, -25.3], "r²SCAN-D4": [-32.9, -29.6, -27.4, -25.8], "range": [1.7, 1.4, 1.2, 1.0]}, "ωB97M-V_log10_chance_per_collision": [-22.6, -19.5, -17.4, -15.9], "ωB97M-V_limited_at_300_°C_by": "a saddle", "ωB97M-V_tunnelling_factor_at_the_highest_saddle": [1.0, 1.0, 1.0, 1.0]}, "run_times": ["search over shapes, conformers and spins, with the learned potential OrbMol-v2, 2 runs (28 to 40 atoms): 100 to 207 s each on 16 vCPUs (AMD EPYC, Intel Xeon).", "ωB97X-D3(BJ) relaxations and vibrations, and single points in four functionals, in PySCF, 2 runs (12 to 28 atoms): 376 to 2,268 s each on 8 vCPUs (AMD EPYC).", "search over shapes, conformers and spins, with the learned potential OrbMol-v2 (12 atoms): 23 s on 4 vCPUs (Intel Xeon).", "ωB97X-D3(BJ) relaxations and vibrations, and single points in four functionals, in PySCF (40 atoms): 7,326 s on 32 vCPUs (AMD EPYC).", "search for a reaction's path, with the learned potential OrbMol-v2, 2 runs (40 atoms): 2,828 to 2,874 s each on 16 vCPUs (AMD EPYC).", "ωB97X-D3(BJ) saddle search and vibrations, and single points in four functionals, in PySCF (40 atoms): 7,626 s on 32 vCPUs (Intel Xeon)."]}